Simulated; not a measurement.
{"formula": "Sr3Si2P4", "space_group": "C2/c", "property": "phonon spectrum", "method": {"name": "harmonic phonons by finite displacements in r²SCAN+rVV10", "program": "The DFT code for the forces and phonopy 4.13 for the interpolation, with our own scripts for the force constants and sums", "known_error": "In our tests of r²SCAN on insulators without moments, the highest optical frequency at Γ, without any longitudinal shift, was typically 1.3% from the measured one (91 crystals) and the entropy at 298 K 1.2% (62), with nine in ten within about 6 and 4%, but one soft polar mode was 30% too low."}, "notes": ["The force constants are from frozen waves at 6 distinct wavevectors, on a superlattice that is at least 14 Å across.", "The LO–TO splitting is from Born charges and ε∞ found by perturbation theory with r²SCAN.", "The optical frequencies at Γ are without the shift of the longitudinal modes.", "The sums over the modes are given whether or not the crystal survives to each temperature, and leave out anharmonicity and thermal expansion.", "An instability between the calculated wavevectors could be missed, as could a weak one to a uniform strain.", "The Debye temperature is that of a Debye spectrum with the same mean frequency, and can lie far from the usual one, which rests on the sound waves.", "The dispersion's lines are in the reciprocal axes of the conventional cell, and run from Γ up to the wave that doubles the primitive cell. A point with * is interpolated, which is least sure for the lowest branches, and can make a real mode imaginary. At ζ = 0 the longitudinal modes have their shift for that direction.", "Wavevectors q are in the reciprocal axes of the conventional cell. After ≡ comes the shortest equivalent one.", "The remaining notes are on the crystal's structure and ground state.", "The gap in r²SCAN+rVV10 is typically 20 to 30% too narrow, by our tests."], "values": {"has_imaginary_modes": false, "highest_frequency_cm-1": 507, "optical_frequencies_at_gamma_cm-1": [71, 71, 81, 81, 101, 102, 106, 108, 108, 109, 117, 121, 121, 132, 132, 136, 148, 161, 161, 169, 173, 185, 201, 206, 207, 217, 221, 222, 230, 232, 234, 238, 243, 245, 253, 255, 263, 318, 331, 333, 354, 358, 360, 427, 429, 438, 441, 462, 469, 502, 502], "highest_longitudinal_frequency_at_gamma_cm-1": 507, "frequencies_at_zone_boundary_cm-1": {"q = (1, 0, 0) ≡ (0, 1, 0)": [52, 52, 71, 75, 84, 87, 96, 98, 98, 100, 104, 106, 112, 112, 116, 120, 128, 128, 133, 135, 157, 161, 169, 175, 177, 203, 206, 218, 218, 222, 225, 230, 232, 235, 236, 244, 248, 259, 259, 263, 316, 332, 334, 357, 358, 362, 423, 431, 440, 458, 476, 476, 503, 505], "q = (0, 0, 1/2)": [57, 57, 66, 66, 76, 76, 86, 86, 91, 91, 108, 108, 114, 114, 124, 124, 128, 128, 136, 136, 162, 162, 180, 180, 185, 185, 213, 213, 221, 221, 223, 223, 230, 230, 236, 236, 249, 249, 267, 267, 325, 325, 346, 346, 357, 357, 437, 437, 445, 445, 467, 467, 503, 503], "q = (1/2, 1/2, 0)": [61, 68, 70, 73, 85, 91, 92, 97, 101, 101, 104, 105, 113, 113, 120, 120, 129, 131, 133, 140, 142, 146, 170, 172, 186, 189, 212, 212, 218, 220, 225, 225, 231, 235, 236, 245, 250, 251, 276, 280, 322, 323, 350, 351, 358, 358, 429, 430, 445, 448, 465, 467, 502, 503], "q = (1/2, 1/2, 1/2)": [63, 69, 74, 80, 82, 87, 89, 90, 94, 104, 109, 110, 112, 114, 117, 124, 128, 132, 138, 139, 145, 148, 171, 177, 183, 199, 208, 213, 215, 220, 228, 230, 231, 233, 235, 237, 247, 254, 262, 266, 316, 334, 336, 352, 355, 361, 428, 436, 441, 459, 465, 478, 501, 502], "q = (1, 0, 1/2) ≡ (0, 1, 1/2)": [70, 70, 79, 79, 86, 86, 88, 88, 97, 97, 102, 102, 106, 106, 116, 116, 126, 126, 148, 148, 154, 154, 176, 176, 186, 186, 210, 210, 219, 219, 222, 222, 233, 233, 240, 240, 249, 249, 266, 266, 327, 327, 347, 347, 355, 355, 438, 438, 445, 445, 471, 471, 502, 502]}, "dispersion_cm-1": {"(ζ, 0, 0)": {"ζ = 0": [0, 0, 0, 71, 73, 81, 81, 101, 102, 106, 108, 109, 109, 117, 121, 125, 132, 132, 136, 148, 161, 163, 169, 173, 191, 201, 206, 207, 217, 221, 226, 230, 232, 234, 238, 243, 245, 253, 255, 292, 318, 333, 348, 354, 358, 360, 427, 429, 438, 441, 462, 469, 502, 502], "ζ = 1/2*": [64, 68, 69, 72, 84, 85, 95, 99, 101, 101, 103, 105, 110, 117, 119, 126, 127, 129, 136, 136, 144, 145, 170, 171, 186, 190, 212, 212, 216, 221, 225, 226, 232, 235, 236, 245, 250, 250, 273, 284, 322, 323, 348, 355, 358, 359, 427, 433, 437, 454, 465, 466, 501, 503], "ζ = 1": [52, 52, 71, 75, 84, 87, 96, 98, 98, 100, 104, 106, 112, 112, 116, 120, 128, 128, 133, 135, 157, 161, 169, 175, 177, 203, 206, 218, 218, 222, 225, 230, 232, 235, 236, 244, 248, 259, 259, 263, 316, 332, 334, 357, 358, 362, 423, 431, 440, 458, 476, 476, 503, 505]}, "(0, ζ, 0)": {"ζ = 0": [0, 0, 0, 71, 71, 81, 81, 102, 102, 106, 108, 108, 109, 117, 121, 124, 131, 132, 136, 161, 161, 163, 169, 174, 185, 201, 206, 207, 221, 221, 222, 231, 232, 234, 243, 245, 245, 253, 255, 263, 318, 331, 333, 354, 358, 360, 429, 430, 441, 462, 469, 476, 502, 507], "ζ = 1/2*": [28, 39, 57, 66, 77, 84, 92, 95, 99, 101, 106, 107, 109, 115, 123, 126, 127, 132, 136, 148, 157, 163, 170, 175, 180, 204, 206, 211, 218, 223, 224, 230, 231, 233, 241, 244, 247, 257, 257, 263, 317, 331, 333, 356, 358, 361, 426, 431, 439, 461, 472, 476, 502, 506], "ζ = 1": [52, 52, 71, 75, 84, 87, 96, 98, 98, 100, 104, 106, 112, 112, 116, 120, 128, 128, 133, 135, 157, 161, 169, 175, 177, 203, 206, 218, 218, 222, 225, 230, 232, 235, 236, 244, 248, 259, 259, 263, 316, 332, 334, 357, 358, 362, 423, 431, 440, 458, 476, 476, 503, 505]}, "(0, 0, ζ)": {"ζ = 0": [0, 0, 0, 71, 75, 81, 81, 101, 102, 106, 108, 109, 109, 117, 121, 128, 132, 135, 136, 148, 161, 165, 169, 173, 186, 201, 206, 207, 217, 221, 223, 230, 234, 238, 240, 243, 245, 253, 255, 276, 318, 333, 340, 354, 358, 360, 427, 435, 438, 455, 462, 469, 502, 502], "ζ = 1/4*": [36, 36, 68, 73, 76, 76, 83, 94, 96, 103, 105, 110, 114, 116, 117, 123, 125, 127, 135, 149, 158, 160, 176, 177, 182, 193, 207, 214, 220, 220, 224, 228, 231, 234, 236, 241, 247, 252, 258, 276, 320, 330, 342, 352, 356, 359, 434, 437, 437, 452, 465, 468, 502, 502], "ζ = 1/2": [57, 57, 66, 66, 76, 76, 86, 86, 91, 91, 108, 108, 114, 114, 124, 124, 128, 128, 136, 136, 162, 162, 180, 180, 185, 185, 213, 213, 221, 221, 223, 223, 230, 230, 236, 236, 249, 249, 267, 267, 325, 325, 346, 346, 357, 357, 437, 437, 445, 445, 467, 467, 503, 503]}}, "density_of_states": {"bin_width_cm-1": 40, "percent_of_modes": [0, 8, 19, 13, 8, 17, 9, 1, 9, 1, 5, 7, 4]}, "mean_frequency_cm-1": 224, "mean_frequency_by_element_cm-1": {"Sr": 113, "Si": 335, "P": 252}, "debye_temperature_of_the_mean_frequency_K": 430, "widest_gap_cm-1": 61, "branch_groups": [{"branches": 40, "range_cm-1": [0, 292], "kinetic_energy_percent": {"Sr": 45, "P": 43, "Si": 12}}, {"branches": 6, "range_cm-1": [315, 362], "kinetic_energy_percent": {"P": 71, "Si": 29}}, {"branches": 6, "range_cm-1": [423, 479], "kinetic_energy_percent": {"Si": 63, "P": 37}}, {"branches": 2, "range_cm-1": [501, 507], "kinetic_energy_percent": {"Si": 87, "P": 13}}], "zero_point_energy_meV_per_atom": 41.7, "vibrational_free_energy_meV_per_atom": {"50 K": 41, "100 K": 38, "200 K": 23, "298 K": -2, "600 K": -121, "1000 K": -336}, "vibrational_entropy_J_per_K_mol_atoms": {"50 K": 2.7, "100 K": 9.0, "200 K": 20.4, "298 K": 28.8, "600 K": 45.2, "1000 K": 57.6}, "isochoric_heat_capacity_J_per_K_mol_atoms": {"50 K": 5.7, "100 K": 12.8, "200 K": 19.7, "298 K": 22.2, "600 K": 24.2, "1000 K": 24.7}, "isochoric_specific_heat_at_298_K_J_per_g_K": 0.451, "mean_on_site_force_constant_N_per_m": {"Sr": 77, "Si": 218, "P": 133}, "rms_displacement_along_one_axis_at_298_K_Å": {"Sr": 0.099, "Si": 0.084, "P": 0.09}, "rms_displacement_along_one_axis_at_0_K_Å": {"Sr": 0.044, "Si": 0.049, "P": 0.051}, "rms_displacement_by_axis_at_298_K_Å": {"Sr": {"a": 0.097, "b": 0.095, "c": 0.102}, "Si": {"a": 0.081, "b": 0.084, "c": 0.087}, "P": {"a": 0.093, "b": 0.085, "c": 0.088}}}, "structure": {"cell": {"a": 9.009, "b": 16.35, "c": 7.184, "beta": 122.34}, "sites": [["Sr", "4e", 0, 0.0575, 0.25], ["Sr", "4e", 0, 0.5646, 0.25], ["Sr", "4e", 0, 0.8118, 0.25], ["Si", "8f", 0.1542, 0.32, 0.3462], ["P", "8f", 0.2451, 0.4307, 0.2546], ["P", "8f", 0.2467, 0.1973, 0.2867]], "relaxed_in": "r²SCAN+rVV10", "starting_structure": "a guess, made by putting other elements into another crystal's structure, and relaxing or resizing it with learned potentials"}, "ground_state": {"method": "r²SCAN+rVV10", "program": "dft", "energy_above_hull_meV_per_atom": 0, "magnetic_order": "none"}, "notes_on_the_results": {"notes": ["The zone's boundary is listed only where a wave doubles the cell. The softest mode there has 80% of its kinetic energy on Sr and 18% on P. Sr moves furthest."]}, "run_times": {"this_property": ["r²SCAN+rVV10 single point, 128 runs: from 12 s (18 atoms, 72 k-points) to 44 s (36 atoms, 36 k-points) on 16 vCPUs, summing to 64 min.", "r²SCAN DFPT permittivity and Born charges with their ground state (18 atoms, 63 k-points, further k-points of its own for the field's response): 64 s on 16 vCPUs (AMD EPYC).", "phonopy, phonon spectrum and thermal properties from given force constants (18 atoms): 15 s on 4 vCPUs (Intel Xeon).", "phonopy, phonon density of states from given force constants (18 atoms): 5 s on 4 vCPUs (Intel Xeon).", "phonopy, phonon dispersion from given force constants (18 atoms): 1 s on 4 vCPUs (Intel Xeon).", "Together these used 17 vCPU-hours."]}}